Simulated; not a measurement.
{"property": "nucleation of a metal on a surface: a small cluster, flat against heaped", "metal": "Ru", "atoms": 5, "substrate": "monolayer MoSe₂", "series": ["Ru clusters on monolayer MoSe₂, by the number of atoms", "Clusters of 5 atoms on monolayer MoSe₂, by the metal", "Clusters of 5 Ru atoms, by the substrate"], "slab": "It's one free-standing layer. Its cell has 48 atoms.", "method": "Plane-wave PAW DFT, with a dipole correction, a 2×2 k-mesh and 0.03 eV of Gaussian smearing, from which the energies are extrapolated to none. r²SCAN+rVV10 (cutoff 450 eV) chose the structures. PBEsol (420 eV) and rev-vdW-DF2 (420 eV) relaxed those again wherever they give a value, with no wider search. Each of these has its own lattice constant. In the DFT code each final energy had a search for lower electronic states with collinear spins, which doesn't try every magnetic order. There is no spin–orbit, zero-point or thermal term, and no vibrations were calculated. The free atom is in each method's lowest state, which needn't be the real atom's.", "search": "The learned potentials PET-MAD-S v1.6.0 and PET-OMat-S v1.0.0 (with D3) and a third one relaxed 510 random, grown and altered starts, and any that split or came within 4.3 Å of its periodic image was dropped. r²SCAN+rVV10 at 450 eV on a 1×1 k-mesh shifted off Γ began to relax 21 of their low structures, and went on with 6, of which 2 had the full settings. A potential also chose some of the relaxations' steps, but every structure here ends on DFT's own forces (at most 0.06 eV/Å, or 0.08 in the other relaxed methods).", "definitions": "A cluster is heaped if an atom sits on top of others, or stands over 1.2 Å above one and clearly further from the slab, so an upright one counts. Any other is called flat, and can be tilted, puckered or even three-dimensional. Either may be a saddle. One under which a bond of the slab has parted counts apart, as reacted. Reactions, alloying and defects weren't searched for. But for their difference, the energies are of the lower of flat and heaped, and a positive binding is a gain.", "known_errors": "This method missed our own marks against measurements. In r²SCAN+rVV10, dimers' binding on metals had a median error of 47% (0.09 eV; always guessing the measured median gives 34%), too strong in 6 of 14, with the right sign in 10 of 11 changes over 0.1 eV. Lone atoms' binding, nearly all on metals, had a median error of 26% (0.53 eV; always guessing the measured median gives 15%), too strong in 21 of 26, with the right sign in 48 of 62 changes over 0.1 eV. Whether the flat cluster of six is the lower gave the observed wetting in 50 of 59 pairs, and wrongly said 'wets' in 9 and 'does not wet' in 0, while guessing that metals alone are wetted gets 50. No nitride, silica or passivated face was among these. A search of twice the effort from another seed, on 25 random pairs of this sort, ended over 0.1 eV lower for 8 of 129 structures and as much higher for 1 (by at most 1.2 eV, or 11% of that one's binding against free atoms). It found 6 forms that the first hadn't, and missed 3. With a denser mesh (and a metal one layer thicker) or a wider sheet, the binding per atom of 12 clusters of four against free atoms moved by at most 0.09 eV (2%). Heaped less flat moved by at most 0.11 eV (10% of its mean size), but for one case whose new search missed the lowest heap, by 2.0 eV.", "doubts": ["Some of these results are doubtful; see the notes after them."], "note": "Its flat form's atoms differ in height by 1.1 Å, so that form isn't a level layer.", "energies_eV": {"heaped less flat, for the whole cluster (positive if flat is lower)": {"r²SCAN+rVV10": -1.73, "PBEsol": -1.3, "rev-vdW-DF2": -1.32}, "binding per atom, against lone adatoms": {"r²SCAN+rVV10": 1.3, "PBEsol": 1.41, "rev-vdW-DF2": 1.43}, "binding of the last atom, against a lone adatom": {"r²SCAN+rVV10": 1.86, "PBEsol": 1.58, "rev-vdW-DF2": 1.73}, "energy per atom over the bulk metal": {"r²SCAN+rVV10": 2.92, "PBEsol": 3.02, "rev-vdW-DF2": 2.93}, "binding per atom, against free atoms": {"r²SCAN+rVV10": 3.75, "PBEsol": 4.75, "rev-vdW-DF2": 4.23}, "binding against two clusters, of 3 and 2 atoms": {"r²SCAN+rVV10": 3.63, "PBEsol": 3.6, "rev-vdW-DF2": 3.75}}, "agreement_on_the_sign": {"heaped less flat, for the whole cluster (positive if flat is lower)": "all 3 methods agree", "binding per atom, against lone adatoms": "all 3 methods agree"}, "structures_in_r²SCAN+rVV10": {"surface_cell_ang": [[13.22, 0.0], [6.61, 11.44]], "flat": {"shape": "three-dimensional", "raised_atoms": 0, "distances_between_neighbours_ang": [2.28, 2.47, 2.49, 2.51, 2.51, 2.72, 2.86], "each_atom's_nearest_in_the_slab_ang": ["Se 2.29, Se 2.35, Se 2.50", "Se 2.39", "Se 2.42", "Se 2.52", "Se 2.29, Se 2.39, Se 2.56"], "heights_over_the_clean_slab's_highest_atom_but_H_ang": [1.27, 2.11, 2.36, 2.17, 1.33], "largest_move_of_a_slab_atom_but_H_ang": 0.23, "bader_charge_e": 0.51, "atoms'_Hirshfeld_moments_muB": [0.1, -1.5, 0.7, 1.2, -0.5], "moment_of_the_cell_muB": 0.0, "highest_filled_and_lowest_empty_level_on_the_mesh_from_the_vacuum_eV": [-4.55, -4.12], "binding_within_the_cluster_lifted_off_and_frozen_eV": 12.01, "binding_of_that_frozen_cluster_to_the_slab_eV": 5.03, "distance_to_its_periodic_image_ang": 9.0, "atoms_from_its_middle_ang": ["Ru -1.75 1.94 -0.58", "Ru 0.38 0.92 0.26", "Ru -1.61 -0.54 0.51", "Ru 0.41 -1.59 0.32", "Ru 2.58 -0.74 -0.52"], "nearest_slab_atoms_ang": ["Se -2.05 0.03 -1.80", "Se 1.17 0.38 -1.93", "Se -0.21 3.23 -1.81", "Se 2.97 -2.71 -1.81", "Se -3.62 3.09 -1.79", "Se -0.31 -2.65 -1.85", "Se 4.58 0.24 -1.77", "Mo -1.95 2.14 -3.48", "Mo 2.95 -0.74 -3.49"]}, "heaped": {"shape": "three-dimensional", "raised_atoms": 1, "distances_between_neighbours_ang": [2.27, 2.5, 2.5, 2.51, 2.51, 2.56, 2.56, 2.88], "each_atom's_nearest_in_the_slab_ang": ["Se 2.29, Se 2.44, Se 2.51", "Se 3.59", "Se 2.51", "Se 2.29, Se 2.44, Se 2.51", "Se 2.51"], "heights_over_the_clean_slab's_highest_atom_but_H_ang": [1.34, 3.33, 2.17, 1.34, 2.17], "largest_move_of_a_slab_atom_but_H_ang": 0.25, "bader_charge_e": 0.53, "atoms'_Hirshfeld_moments_muB": [0.5, 2.1, 1.2, 0.5, 1.2], "moment_of_the_cell_muB": 6.0, "highest_filled_and_lowest_empty_level_on_the_mesh_from_the_vacuum_eV": [-4.29, -3.82], "binding_within_the_cluster_lifted_off_and_frozen_eV": 13.45, "binding_of_that_frozen_cluster_to_the_slab_eV": 5.32, "distance_to_its_periodic_image_ang": 9.9, "atoms_from_its_middle_ang": ["Ru 0.20 1.78 -0.73", "Ru 0.49 0.28 1.26", "Ru -1.73 0.31 0.10", "Ru 1.64 -0.72 -0.73", "Ru -0.59 -1.65 0.10"], "nearest_slab_atoms_ang": ["Se 0.21 0.12 -2.31", "Se 1.95 -2.78 -2.01", "Se -1.43 3.07 -2.01", "Se 3.60 0.17 -2.01", "Se 1.95 3.03 -2.01", "Se -2.99 0.17 -2.06", "Se -1.35 -2.68 -2.06", "Mo 0.28 2.14 -3.77", "Mo 1.99 -0.83 -3.77"]}}, "lone_adatom": {"binding_against_the_free_atom_eV": {"r²SCAN+rVV10": 2.46, "PBEsol": 3.34, "rev-vdW-DF2": 2.8}, "in_r²SCAN+rVV10": {"each_atom's_nearest_in_the_slab_ang": ["Se 2.35, Se 2.35, Se 2.35"], "heights_over_the_clean_slab's_highest_atom_but_H_ang": [1.21], "largest_move_of_a_slab_atom_but_H_ang": 0.2, "bader_charge_e": 0.23, "atoms'_Hirshfeld_moments_muB": [1.4], "moment_of_the_cell_muB": 2.0, "highest_filled_and_lowest_empty_level_on_the_mesh_from_the_vacuum_eV": [-4.85, -4.07]}}, "free_atom's_unpaired_electrons": {"r²SCAN+rVV10": 4.0, "PBEsol": 4.0, "rev-vdW-DF2": 4.0, "HSE06+D3(BJ)": 4.0}, "bulk_metal_cohesive_energy_eV": {"r²SCAN+rVV10": 6.67, "PBEsol": 7.77, "rev-vdW-DF2": 7.16}, "clean_slab_in_r²SCAN+rVV10": {"band_edges_from_the_vacuum_on_a_3x3_mesh_through_Gamma_eV": [-5.58, -4.01]}, "other_runs": "Those of the lone adatom, the clean slab and the other references are in this pair's record of two atoms, and each smaller cluster's in its own.", "notes_on_the_results": {"doubts": ["With 2 Ru a reacted structure lies lower in r²SCAN+rVV10, so the intact ones that the energies use are only metastable.", "The program questioned the state or energy of the flat cluster of 4 in HSE06+D3(BJ) (dispersion_reference_change)."]}, "run_times": ["relaxations with a learned potential, and not DFT, 5 runs (53 atoms): 1 to 16 s each on one shared H100.", "search for a cluster's structures on the learned potential PET-MAD-S v1.6.0 (53 atoms): 260 s on 8 vCPUs (AMD EPYC).", "search for a cluster's structures on the learned potential PET-OMat-S v1.0.0 (53 atoms): 230 s on 8 vCPUs (AMD EPYC).", "r²SCAN+rVV10 points of a first look at a cluster, in the DFT code, 9 runs (53 atoms): 325 to 1,354 s each on 8 vCPUs (AMD EPYC, AMD EPYC 9755, Intel Xeon).", "r²SCAN+rVV10 points of a first look at a cluster (first steps chosen on PET-MAD-S v1.6.0, corrected to them), in the DFT code, 6 runs (53 atoms): 424 to 976 s each on 8 vCPUs (AMD EPYC, AMD EPYC 9755).", "r²SCAN+rVV10 points of a first look at a cluster (first steps chosen on PET-OMat-S v1.0.0, corrected to them), in the DFT code, 6 runs (53 atoms): 296 to 1,572 s each on 8 vCPUs (AMD EPYC, AMD EPYC 9755, Intel Xeon).", "r²SCAN+rVV10 points that relax a cluster (first steps chosen on PET-OMat-S v1.0.0, corrected to them), in the DFT code, 2 runs (53 atoms): 118 to 1,241 s each on 8 vCPUs (AMD EPYC 9755, Intel Xeon).", "r²SCAN+rVV10 points that relax a cluster, in the DFT code, 2 runs (53 atoms): 309 to 1,892 s each on 8 vCPUs (AMD EPYC 9755, Intel Xeon).", "r²SCAN+rVV10 points that relax a cluster (first steps chosen on PET-MAD-S v1.6.0, corrected to them), in the DFT code, 2 runs (53 atoms): 233 to 371 s each on 8 vCPUs (AMD EPYC, AMD EPYC 9755).", "r²SCAN+rVV10 points that relax a cluster, with the search for lower states, in the DFT code (53 atoms): 2,305 s on 16 vCPUs (Intel Xeon).", "r²SCAN+rVV10 points that relax a cluster, with the search for lower states (first steps chosen on PET-OMat-S v1.0.0, corrected to them), in the DFT code (53 atoms): 744 s on 16 vCPUs (Intel Xeon).", "PBEsol points that relax a cluster, with the search for lower states, in the DFT code (53 atoms): 699 s on 16 vCPUs (AMD EPYC).", "rev-vdW-DF2 points that relax a cluster, with the search for lower states, in the DFT code (53 atoms): 472 s on 16 vCPUs (AMD EPYC).", "r²SCAN+rVV10 single points of a cluster lifted off its slab, with the search for lower states, in the DFT code, 2 runs (5 atoms): 420 to 503 s each on 8 vCPUs (AMD EPYC).", "PBEsol points that relax a cluster, with the search for lower states (first steps chosen on PET-OMat-S v1.0.0, corrected to them), in the DFT code (53 atoms): 532 s on 16 vCPUs (Intel Xeon).", "rev-vdW-DF2 points that relax a cluster, with the search for lower states (first steps chosen on PET-OMat-S v1.0.0, corrected to them), in the DFT code (53 atoms): 433 s on 16 vCPUs (AMD EPYC)."]}